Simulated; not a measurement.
{"formula": "Sn7Te10", "space_group": "R-3m", "property": "orbital make-up of the electronic states", "method": {"name": "r²SCAN+rVV10, with Löwdin's projections of the states", "program": "our DFT code", "known_error": "In our tests on 61 crystals, our DFT code and VASP agreed within 0.05 eV on a centre and 1 point on a share nine times in ten, but another choice of orbitals often changes a share by 10 to 60% of itself, and typically moves a centre by 0.1 eV, or by 0.3 for an early metal's d and 0.7 for a metal's p."}, "notes": ["Our DFT code projects the states on free atoms' orbitals, made orthogonal by Löwdin's method, and our own script averages over energy, so counts and shares are approximate.", "A shell's centre is the mean energy of the middle 80% of its filled states, over all its element's atoms, and its marks are the means around their 10% and 90% points. Its count includes its share of the bonds, so a formally empty shell has one too.", "Energies are from the Fermi level, and states are counted down to −17 eV. A shell may have gaps between its marks, so its centre is a mean and needn't be a level. Weight in a distant band can pull a mark far out, and the centre too.", "Densities of states are of both spins, and are converged to about 5%, except beside narrow peaks and in dips. Those at the Fermi level are averaged over about 0.1 eV, so beside a steep edge they take in its tail.", "The rest of the states lies in shells that aren't named, such as most elements' outer s, or in no orbital, as between the atoms.", "These states are calculated without spin–orbit coupling, which would split Sn 5p and Te 5p."], "structure": {"cell": {"a": 4.272, "c": 102.278}, "sites": [["Sn", "3a", 0, 0, 0], ["Sn", "6c", 0, 0, 0.2346], ["Sn", "6c", 0, 0, 0.2955], ["Sn", "6c", 0, 0, 0.4699], ["Te", "6c", 0, 0, 0.0538], ["Te", "6c", 0, 0, 0.1177], ["Te", "6c", 0, 0, 0.1807], ["Te", "6c", 0, 0, 0.3512], ["Te", "6c", 0, 0, 0.416]], "relaxed_in": "r²SCAN+rVV10", "starting_structure": "a guess, made by putting other elements into another crystal's structure, and relaxing or resizing it with learned potentials"}, "values": {"filled_shells": {"Sn 5s": {"electrons_per_atom": 1.7, "centre_eV": -6.82, "lower_mark_eV": -10.6, "upper_mark_eV": -1.4}, "Sn 5p": {"electrons_per_atom": 2.2, "centre_eV": null, "lower_mark_eV": null, "upper_mark_eV": -1.5}, "Te 5s": {"electrons_per_atom": 1.8, "centre_eV": -11.26, "lower_mark_eV": -12.4, "upper_mark_eV": -6.8}, "Te 5p": {"electrons_per_atom": 4.2, "centre_eV": -2.77, "lower_mark_eV": -6.1, "upper_mark_eV": -0.9}}, "states_at_the_fermi_level_per_eV_per_atom": 0.48, "mean_states_per_eV_per_atom_in_ranges_from_the_fermi_level": {"−1.5 to 0 eV": 0.51, "−0.3 to 0 eV": 0.4, "0 to 0.3 eV": 0.58, "0 to 1.5 eV": 0.23}, "shares_at_the_fermi_level_percent": {"Te 5p": 62, "Sn 5s": 24, "Sn 5p": 10, "Te 5s": 1, "the rest": 3}, "states_at_the_fermi_level_per_eV_per_atom_of_its_element": {"Sn 5s": 0.28, "Sn 5p": 0.11, "Te 5s": 0.011, "Te 5p": 0.51}}, "ground_state": {"method": "r²SCAN+rVV10", "program": "our DFT code", "energy_above_hull_meV_per_atom": 2, "magnetic_order": "none"}, "notes_on_the_results": {"notes": ["Part of Sn 5p lies far down, among the s bands, which pull its lower mark down to −11.5 eV, and can pull its centre too, which comes out at −4.14 eV, so neither is given as a value.", "Within 1.5 eV of the Fermi level the density of states, per eV and atom and averaged over about 0.1 eV, is highest (0.79) at −1.40 eV. Unaveraged, it is under 0.002, as in a gap or a very light band, from about +1.12 to +1.52 eV."]}, "run_times": {"this_property": ["Our DFT code, r²SCAN+rVV10 single point with density of states (17 atoms, 10×10×10 k-mesh, 18×18×18 k-mesh for the density of states): 5.7 min on 16 vCPUs (AMD EPYC)."]}}